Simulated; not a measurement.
{"formula": "IrNb3(PO4)6", "space_group": "R3", "property": "a calculation that gave no result", "of": {"calculation": "a switching path"}, "method": {"name": "a switching path, for the crystal as relaxed in r²SCAN", "program": "The DFT code for the ground state"}, "notes": ["The remaining notes are on the crystal's structure and ground state.", "In our tests on compounds of Rh, Ir, Pd, Pt or Au with oxygen or a halogen, the gap in r²SCAN was typically 30 to 50% narrower than HSE06's, which may itself be too wide.", "With spin–orbit coupling a gap in r²SCAN is usually too narrow, so it needn't be nearer the real one than the gap without."], "structure": {"cell": {"a": 8.592, "c": 22.291}, "sites": [["Ir", "3a", 0, 0, 0.002], ["Nb", "3a", 0, 0, 0.2171], ["Nb", "3a", 0, 0, 0.4991], ["Nb", "3a", 0, 0, 0.7138], ["P", "9b", 0.0053, 0.2808, 0.105], ["P", "9b", 0.0067, 0.7179, 0.6079], ["O", "9b", 0.0067, 0.8188, 0.5508], ["O", "9b", 0.0041, 0.8153, 0.2664], ["O", "9b", 0.0565, 0.2152, 0.7605], ["O", "9b", 0.0719, 0.2209, 0.0525], ["O", "9b", 0.1471, 0.4786, 0.1167], ["O", "9b", 0.1587, 0.4743, 0.8297], ["O", "9b", 0.1764, 0.7146, 0.3278], ["O", "9b", 0.188, 0.7354, 0.614]], "relaxed_in": "r²SCAN", "starting_structure": "a guess, made by putting other elements into another crystal's structure, and relaxing or resizing it with learned potentials"}, "ground_state": {"method": "r²SCAN", "program": "dft", "energy_above_hull_meV_per_atom": 0, "magnetic_order": "none"}, "notes_on_the_results": {"notes": ["The polarisation would be the change from a reference, a non-polar structure halfway to the reversed crystal, and each one that DFT was given couldn't be relaxed, or changed too far as it relaxed. The search found only far references, which take a large shear, or a shift of over 1.2 Å for some atom or 0.56 Å as a root mean square. A real crystal may well not switch by so long a route. Of six far references that were found, DFT was given only the two that a learned potential, PET-OMat, chose after relaxing each itself. No value here is the potential's."]}, "run_times": {"this_calculation": ["The learned potential PET-OMat, screening of polarisation-switching paths (34 atoms, 6 paths): 48 s on 4 vCPUs (Intel Xeon).", "r²SCAN relaxation, 4 runs (34 atoms): from 23 s (36 k-points, 2 steps) to 1.8 min (3×3×3 k-mesh, 19 steps) on 16 vCPUs, summing to 3.4 min.", "r²SCAN single point, 2 runs (34 atoms, 80 k-points): 51 to 53 s each on 16 vCPUs (Intel Xeon).", "Together these used 86 vCPU-minutes."]}}